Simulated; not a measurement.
{"formula": "YTiTaO6", "space_group": "P2_1/c", "property": "band gap", "method": {"name": "HSE06, without phonons or spin–orbit coupling, but for the values that name the coupling", "program": "dft"}, "notes": ["The change that spin–orbit coupling makes to the gap is from HSE06 made self-consistent with it."], "structure": {"cell": {"a": 5.186, "b": 14.627, "c": 5.573, "beta": 90.4}, "sites": [["Y", "4e", 0.2463, 0.0002, 0.2328], ["Ti", "4e", 0.1831, 0.6646, 0.187], ["Ta", "4e", 0.3217, 0.1691, 0.6776], ["O", "4e", 0.034, 0.0926, 0.5598], ["O", "4e", 0.0838, 0.5871, 0.41], ["O", "4e", 0.1483, 0.2396, 0.3662], ["O", "4e", 0.3566, 0.7419, 0.861], ["O", "4e", 0.4159, 0.0852, 0.9089], ["O", "4e", 0.4656, 0.5932, 0.0661]], "relaxed_in": "r²SCAN", "starting_structure": "a guess, made by putting other elements into another crystal's structure, and relaxing or resizing it with learned potentials"}, "values": {"band_gap_eV": 5.19, "gap_type": "direct", "valence_top_at": "Γ", "conduction_bottom_at": "Γ", "least_direct_gap_eV": 5.19, "band_gap_with_spin_orbit_eV": 5.18, "least_direct_gap_with_spin_orbit_eV": 5.18}, "ground_state": {"method": "r²SCAN", "program": "dft", "energy_above_hull_meV_per_atom": 0, "band_gap_eV": 3.93, "band_gap_with_spin_orbit_eV": 3.92, "magnetic_order": "none"}, "notes_on_the_results": {"on_the_method": {"known_error": "In our tests on 35 oxides of early transition metals to which it gave over 4 eV, HSE06's gap was always wider than the measured one, mostly an edge of absorption, by 1.0 eV on average."}}, "run_times": {"this_property": ["HSE06 single point with band energies (36 atoms, 16 k-points, bands at 4 k-points): 35 s on 16 vCPUs (AMD EPYC).", "HSE06 single point (36 atoms, 12 k-points): 20 s on 16 vCPUs (AMD EPYC).", "HSE06+SOC single point (36 atoms, 12 k-points): 1.7 min on 32 vCPUs (AMD EPYC).", "Together these used 70 vCPU-minutes."]}}